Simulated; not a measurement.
{"material": "Cmcm NiB(010) on I2₁3 Hg₃S₂Cl₂(100)", "family": "metals on semiconductors and insulators", "design": {"substrate": "Hg3S2Cl2", "film": "NiB", "fit": 1}, "method": "One abrupt interface between two stoichiometric slabs in vacuum, at 0 K, with the film strained to the substrate. Indices are on the axes of each space group's standard setting. Each crystal was relaxed beforehand in r²SCAN+rVV10 in VASP. The learned potential PET-MAD ranked its faces and endings, and with D3 chose the arrangement, and but for magnetic metals and some other magnets set the film's thinning and inner displacements and each slab's far face, which DFT holds as they are. r²SCAN+rVV10 in our DFT code (PAW, 480 eV, dipole correction) relaxed up to 6 Å on each side of the interface, and the same atoms of each slab alone, for up to three pairs of endings. The values are those of the pair with the highest work of separation less the cost of its two cuts, which is the potential's less what the bare slabs gain in DFT. Band edges are those of the unstrained bulk crystals in HSE06, plus any spin–orbit shift from r²SCAN in VASP, lined up by the atoms' potentials in each slab's middle, and followed to the interface along any field there.", "check_against_measurements": {"summary": "The barriers were compared with published measurements on 249 pairs, whatever face was measured and with a pair's two barriers related by its measured gap, and were 0.45 eV off for electrons and 0.53 for holes (root mean square), with the largest misses on wide gaps. Their differences between two substrates under one metal beat predicting none, though for electrons only narrowly without the gaps of over 5 eV, but those between two metals on one substrate didn't: they were 0.44 eV off against 0.38, though 70% of those measured at 0.2 eV or more had the right sign. The works were compared with those of 62 pairs, mostly from liquid drops on ceramics or glass and then raised by 28% (the median by which the solid metals' calculated surface energies exceed their liquids' measured surface tensions), and were 0.76 J/m² too high on average, most of all on nitrides, SiC and diamond, and their differences were worse than predicting none (1.04 against 0.54 J/m²). The dipole is unchecked. Where two metals' barriers were calculated to differ by 0.65 eV or more, the measured difference was typically a third of that, so a ranking of metals is the calculation's, and may not hold in real contacts. The 25 electron barriers that were calculated at 0.6 eV or less, with 1.5 eV or more for holes, were 0.5 eV too low on average. About a fifth of the library was added after this comparison: most of its magnets, ordered alloys and semimetals, every crystal of over 24 atoms, and those with Pr, Nd or a noble gas. Eleven electron barriers with those metals, seven of them Cr's, were then 0.77 eV off, or 0.43 without Cr on BN, which was 2.2 eV too low. Three more were stopped unfinished.", "properties": {"electron barrier": {"bar": "missed, with an error in a change of substrate of 0.63 eV, against a bar of 0.40 and 1.31 for predicting no change", "least_change_taken_as_resolved": "0.65 eV"}, "hole barrier": {"bar": "missed, with an error in a change of substrate of 0.80 eV, against a bar of 0.40 and 1.71 for predicting no change", "least_change_taken_as_resolved": "0.8 eV"}}, "failed": {"a barrier's change between two metals on one substrate": "an error of 0.44 eV, against a bar of 0.40 and 0.38 for predicting no change", "work of separation": "an error in a change of 1.04 J/m², against a bar of 0.45 and 0.54 for predicting no change"}}, "known_limit": "Against measurements of liquid metals on crystals with a gap, this method's works of separation did worse than predicting no change. They are those of ideal, clean faces, and can be many times the measured ones, above all on diamond, SiC and nitrides.", "warnings": ["Nothing tests how far the two crystals would react in time, or whether this interface could be grown. Other faces, endings or oxygen contents can give very different values."], "caution": "Some of these results are doubtful; see the notes after them.", "substrate": {"formula": "Hg3S2Cl2", "space_group": "I2_13", "lattice_lengths_A": [8.973, 8.973, 8.973], "face": "(100)", "cells_in_the_ending": 1, "outer_planes_before_relaxing": "Hg₂Cl₄, Hg at 1.9 Å, Hg₂S₂ at 2.3 Å, S₂ at 2.5 Å", "on_the_relaxed_bare_face": "each element's outermost atom lies at a depth of 0.0 Å for Cl, 0.8 Å for Hg and 2.4 Å for S", "hse06_gap_eV": 3.08, "r2scan_rvv10_gap_without_spin_orbit_coupling_eV": 2.38, "spin_orbit_coupling_included": true, "bare_ionisation_energy_eV": 7.71, "bare_electron_affinity_eV": 4.63}, "film": {"formula": "NiB", "space_group": "Cmcm", "lattice_lengths_A": [2.908, 7.304, 2.959], "face": "(010)", "cells_in_the_ending": 1, "outer_planes_before_relaxing": "Ni, B at 0.6 Å, B at 1.6 Å, Ni at 2.1 Å", "on_the_relaxed_bare_face": "each element's outermost atom lies at a depth of 0.0 Å for Ni and 0.4 Å for B", "note": "The lattice lengths are the unstrained crystal's, and the bare levels the strained film's.", "bare_work_function_eV": 5.11}, "fit": "9 cells of NiB(010) on 1 of Hg₃S₂Cl₂(100), with [100] along [001], in 80.5 Å² and 178 atoms; the film is strained by +2.9% and +1.1% in the plane and −1.3% along its normal", "values": {"electron_barrier_eV": 0.74, "hole_barrier_eV": 2.34, "work_of_separation_J_per_m2": 0.97, "shortest_distance_across_A": 2.28, "interface_dipole_eV": -0.26}, "standard_errors": {}, "definitions": {"electron_barrier_eV": "The substrate's conduction edge less the Fermi level.", "hole_barrier_eV": "The Fermi level less the substrate's valence edge.", "work_of_separation_J_per_m2": "The energy to part the interface into two relaxed slabs, with the film still strained.", "shortest_distance_across_A": "The shortest distance between an atom of the substrate and one of the film.", "interface_dipole_eV": "How far joining raises the film's levels against the substrate's, from where a common vacuum level puts them."}, "search": ["the learned potential PET-MAD, with D3's dispersion, relaxed 32 placings of 2 pairs of endings, and has a work of separation of 1.09 J/m² for this one", "Hg₃S₂Cl₂ ends, before relaxing and in one cell of its face, in Hg₂Cl₄, Hg at 1.9 Å, Hg₂S₂ at 2.3 Å, S₂ at 2.5 Å", "NiB ends, before relaxing and in one cell of its face, in Ni, B at 0.6 Å, B at 1.6 Å, Ni at 2.1 Å"], "other_endings": ["in the same DFT with Hg₃S₂Cl₂ ending in Hg, Hg₂S₂ at 0.4 Å, S₂ at 0.6 Å, Hg at 1.0 Å, which ranks 0.10 J/m² behind: electron barrier 0.73 eV, hole barrier 2.34 eV, dipole +0.53 eV and work of separation 0.87 J/m², with a bare ionisation energy of 6.92 eV for Hg₃S₂Cl₂ and Ni–S nearest across (its joined cell's furthest atom, of Hg, moved 0.47 Å)"], "bonding": "shortest distance across 2.28 Å (Ni–Cl, the film's atom first); contacts within 1.17 times their covalent radii and 0.7 Å of both atoms' shortest: Ni–Cl 6.2 per nm² at 2.28–2.60 Å, B–Hg 1.2 per nm² at 2.43 Å, Ni–Hg 5.0 per nm² at 2.53–2.87 Å", "structure": {"cell_A": [[8.973, 0.0, 0.0], [0.0, 8.973, 0.0], [0.0, 0.0, 44.8]], "symbols": "Hg S S Hg Hg S S Hg Cl Cl Hg Hg Cl Cl Hg S S Hg Hg S S Hg Cl Cl Hg Hg Cl Cl Hg S S Hg Hg S S Hg Cl Cl Hg Hg Cl Cl Hg S S Hg Hg S S Hg Cl Cl Hg Hg Cl Cl Hg S S Hg Hg S S Hg Cl Cl Hg Hg Cl Cl Ni B B Ni Ni B B Ni Ni B B Ni Ni B B Ni Ni B B Ni Ni B B Ni Ni B B Ni Ni B B Ni Ni B B Ni Ni B B Ni Ni B B Ni Ni B B Ni Ni B B Ni Ni B B Ni Ni B B Ni Ni B B Ni Ni B B Ni Ni B B Ni Ni B B Ni Ni B B Ni Ni B B Ni Ni B B Ni Ni B B Ni Ni B B Ni Ni B B Ni Ni B B Ni Ni B B Ni", "substrate_atoms": 70, "positions_from_the_learned_potential_A": [[2.24, 4.48, 6.54], [8.83, 4.58, 6.51], [4.63, 4.39, 6.5], [8.64, 2.16, 6.7], [4.82, 6.82, 6.7], [8.87, 8.82, 6.55], [4.59, 0.16, 6.56], [2.25, 0.0, 6.67], [2.14, 2.44, 8.72], [2.34, 6.53, 8.73], [8.89, 5.02, 8.93], [4.58, 3.96, 8.93], [6.61, 6.59, 9.0], [6.85, 2.38, 8.99], [6.73, 8.97, 10.66], [4.33, 0.16, 10.99], [0.16, 8.81, 10.99], [4.0, 6.73, 11.15], [0.48, 2.24, 11.15], [4.33, 4.33, 11.31], [0.16, 4.65, 11.31], [6.73, 4.49, 11.64], [6.62, 6.84, 13.29], [6.84, 2.14, 13.29], [4.49, 0.48, 13.4], [0.0, 8.49, 13.4], [2.14, 2.14, 13.5], [2.35, 6.84, 13.5], [2.24, 4.49, 15.16], [8.81, 4.65, 15.48], [4.65, 4.33, 15.48], [8.49, 2.24, 15.64], [4.97, 6.73, 15.64], [8.81, 8.81, 15.8], [4.65, 0.16, 15.8], [2.24, 0.0, 16.12], [2.14, 2.35, 17.78], [2.35, 6.62, 17.78], [0.0, 4.97, 17.88], [4.49, 4.0, 17.88], [6.62, 6.62, 17.99], [6.84, 2.35, 17.99], [6.73, 0.0, 19.64], [4.33, 0.16, 19.97], [0.16, 8.81, 19.97], [4.0, 6.73, 20.13], [0.48, 2.24, 20.13], [4.33, 4.33, 20.29], [0.16, 4.65, 20.29], [6.73, 4.49, 20.61], [6.62, 6.81, 22.32], [6.88, 2.18, 22.37], [4.5, 0.55, 22.33], [0.0, 8.47, 22.34], [2.1, 2.24, 22.63], [2.36, 6.7, 22.61], [2.24, 4.48, 24.56], [8.83, 4.6, 24.85], [4.64, 4.34, 24.66], [8.54, 2.21, 24.72], [4.92, 6.72, 24.54], [8.85, 8.78, 24.72], [4.63, 0.15, 24.7], [2.25, 8.93, 24.91], [2.23, 1.63, 27.28], [2.37, 7.05, 27.21], [8.5, 5.14, 27.27], [5.03, 4.04, 27.11], [6.67, 7.15, 26.88], [6.74, 1.71, 26.93], [0.78, 5.76, 38.3], [2.28, 7.26, 37.9], [2.28, 5.76, 36.9], [3.77, 7.26, 36.3], [2.27, 5.76, 34.83], [3.77, 7.26, 34.27], [3.77, 5.77, 33.31], [2.27, 7.26, 32.75], [0.75, 5.79, 31.26], [2.27, 7.25, 30.69], [2.27, 5.75, 29.79], [3.73, 7.27, 29.22], [0.78, 8.76, 38.3], [2.28, 1.28, 37.9], [2.28, 8.76, 36.9], [3.77, 1.28, 36.3], [2.27, 8.75, 34.83], [3.77, 1.28, 34.27], [3.77, 8.76, 33.3], [2.27, 1.27, 32.75], [0.76, 8.75, 31.26], [2.27, 1.28, 30.7], [2.27, 8.76, 29.8], [3.73, 1.29, 29.22], [0.78, 2.77, 38.3], [2.28, 4.27, 37.9], [2.28, 2.77, 36.9], [3.77, 4.27, 36.3], [2.27, 2.77, 34.83], [3.77, 4.27, 34.27], [3.78, 2.77, 33.31], [2.27, 4.27, 32.76], [0.77, 2.75, 31.3], [2.29, 4.27, 30.73], [2.29, 2.78, 29.81], [3.78, 4.3, 29.33], [6.77, 5.76, 38.3], [8.26, 7.26, 37.9], [8.26, 5.76, 36.9], [0.78, 7.26, 36.3], [8.26, 5.76, 34.83], [0.78, 7.26, 34.27], [0.77, 5.77, 33.29], [8.24, 7.27, 32.71], [6.78, 5.79, 31.22], [8.26, 7.24, 30.52], [8.29, 5.73, 29.6], [0.86, 7.3, 29.19], [6.77, 8.76, 38.3], [8.26, 1.28, 37.9], [8.26, 8.76, 36.9], [0.78, 1.28, 36.3], [8.26, 8.75, 34.83], [0.78, 1.28, 34.27], [0.77, 8.75, 33.29], [8.24, 1.26, 32.73], [6.76, 8.76, 31.18], [8.27, 1.26, 30.63], [8.28, 8.76, 29.65], [0.8, 1.31, 29.22], [6.77, 2.77, 38.3], [8.26, 4.27, 37.9], [8.26, 2.77, 36.9], [0.78, 4.27, 36.3], [8.26, 2.77, 34.83], [0.78, 4.27, 34.27], [0.77, 2.77, 33.31], [8.24, 4.28, 32.73], [6.76, 2.76, 31.25], [8.23, 4.28, 30.66], [8.28, 2.78, 29.73], [0.84, 4.22, 29.33], [3.78, 5.76, 38.3], [5.27, 7.26, 37.9], [5.27, 5.76, 36.9], [6.76, 7.26, 36.3], [5.27, 5.76, 34.83], [6.76, 7.26, 34.27], [6.77, 5.77, 33.28], [5.28, 7.27, 32.73], [3.79, 5.78, 31.3], [5.23, 7.27, 30.64], [5.24, 5.77, 29.7], [6.63, 7.3, 29.16], [3.78, 8.76, 38.3], [5.27, 1.28, 37.9], [5.27, 8.76, 36.9], [6.76, 1.28, 36.3], [5.27, 8.75, 34.83], [6.76, 1.28, 34.27], [6.76, 8.76, 33.27], [5.28, 1.27, 32.72], [3.78, 8.75, 31.27], [5.25, 1.28, 30.6], [5.23, 8.77, 29.65], [6.78, 1.38, 29.18], [3.78, 2.77, 38.3], [5.27, 4.27, 37.9], [5.27, 2.77, 36.9], [6.76, 4.27, 36.3], [5.27, 2.77, 34.83], [6.76, 4.27, 34.27], [6.76, 2.77, 33.29], [5.28, 4.27, 32.75], [3.79, 2.76, 31.29], [5.28, 4.28, 30.72], [5.23, 2.8, 29.69], [6.68, 4.26, 29.26]], "relaxed_positions_A": [[2.24, 4.48, 6.54], [8.83, 4.58, 6.51], [4.63, 4.39, 6.5], [8.64, 2.16, 6.7], [4.82, 6.82, 6.7], [8.87, 8.82, 6.55], [4.59, 0.16, 6.56], [2.25, 0.0, 6.67], [2.14, 2.44, 8.72], [2.34, 6.53, 8.73], [8.89, 5.02, 8.93], [4.58, 3.96, 8.93], [6.61, 6.59, 9.0], [6.85, 2.38, 8.99], [6.73, 8.97, 10.66], [4.33, 0.16, 10.99], [0.16, 8.81, 10.99], [4.0, 6.73, 11.15], [0.48, 2.24, 11.15], [4.33, 4.33, 11.31], [0.16, 4.65, 11.31], [6.73, 4.49, 11.64], [6.62, 6.84, 13.29], [6.84, 2.14, 13.29], [4.49, 0.48, 13.4], [0.0, 8.49, 13.4], [2.14, 2.14, 13.5], [2.35, 6.84, 13.5], [2.24, 4.49, 15.16], [8.81, 4.65, 15.48], [4.65, 4.33, 15.48], [8.49, 2.24, 15.64], [4.97, 6.73, 15.64], [8.81, 8.81, 15.8], [4.65, 0.16, 15.8], [2.24, 0.0, 16.12], [2.14, 2.35, 17.78], [2.35, 6.62, 17.78], [0.0, 4.97, 17.88], [4.49, 4.0, 17.88], [6.62, 6.62, 17.99], [6.84, 2.35, 17.99], [6.73, 0.0, 19.64], [4.33, 0.16, 19.97], [0.16, 8.81, 19.97], [4.0, 6.73, 20.13], [0.48, 2.24, 20.13], [4.33, 4.33, 20.29], [0.16, 4.65, 20.29], [6.73, 4.49, 20.61], [6.61, 6.82, 22.28], [6.9, 2.17, 22.34], [4.5, 0.53, 22.33], [0.01, 8.49, 22.34], [2.12, 2.23, 22.57], [2.36, 6.71, 22.56], [2.25, 4.47, 24.55], [8.85, 4.59, 24.82], [4.65, 4.34, 24.63], [8.58, 2.2, 24.73], [4.9, 6.73, 24.56], [8.85, 8.76, 24.72], [4.65, 0.16, 24.7], [2.26, 8.92, 24.94], [2.14, 1.64, 27.23], [2.52, 7.04, 27.14], [8.59, 5.14, 27.27], [4.95, 4.02, 27.11], [6.73, 7.11, 26.85], [6.72, 1.76, 26.89], [0.78, 5.77, 38.3], [2.27, 7.26, 37.91], [2.27, 5.77, 36.91], [3.76, 7.26, 36.31], [2.27, 5.76, 34.84], [3.76, 7.26, 34.28], [3.77, 5.77, 33.31], [2.26, 7.27, 32.72], [0.75, 5.77, 31.27], [2.27, 7.25, 30.67], [2.27, 5.75, 29.78], [3.76, 7.3, 29.19], [0.78, 8.76, 38.3], [2.27, 1.28, 37.91], [2.27, 8.76, 36.91], [3.76, 1.28, 36.31], [2.27, 8.76, 34.84], [3.76, 1.28, 34.28], [3.77, 8.76, 33.3], [2.27, 1.27, 32.73], [0.74, 8.76, 31.25], [2.26, 1.29, 30.67], [2.27, 8.76, 29.81], [3.75, 1.28, 29.23], [0.78, 2.77, 38.3], [2.27, 4.27, 37.91], [2.27, 2.78, 36.91], [3.76, 4.27, 36.31], [2.27, 2.77, 34.84], [3.76, 4.27, 34.28], [3.77, 2.77, 33.31], [2.26, 4.27, 32.75], [0.76, 2.76, 31.28], [2.28, 4.28, 30.74], [2.28, 2.79, 29.79], [3.74, 4.27, 29.32], [6.76, 5.77, 38.3], [8.25, 7.26, 37.91], [8.25, 5.77, 36.91], [0.77, 7.26, 36.31], [8.25, 5.76, 34.84], [0.77, 7.26, 34.28], [0.76, 5.77, 33.3], [8.23, 7.26, 32.7], [6.77, 5.78, 31.21], [8.21, 7.25, 30.5], [8.3, 5.74, 29.6], [0.82, 7.31, 29.21], [6.76, 8.76, 38.3], [8.25, 1.28, 37.91], [8.25, 8.76, 36.91], [0.77, 1.28, 36.31], [8.25, 8.76, 34.84], [0.77, 1.28, 34.28], [0.76, 8.76, 33.29], [8.23, 1.27, 32.71], [6.76, 8.75, 31.18], [8.25, 1.27, 30.62], [8.26, 8.77, 29.63], [0.77, 1.27, 29.21], [6.76, 2.77, 38.3], [8.25, 4.27, 37.91], [8.25, 2.78, 36.91], [0.77, 4.27, 36.31], [8.25, 2.77, 34.84], [0.77, 4.27, 34.28], [0.76, 2.77, 33.3], [8.24, 4.27, 32.72], [6.75, 2.78, 31.24], [8.24, 4.29, 30.64], [8.27, 2.78, 29.73], [0.86, 4.26, 29.31], [3.77, 5.77, 38.3], [5.26, 7.26, 37.91], [5.26, 5.77, 36.91], [6.75, 7.26, 36.31], [5.26, 5.76, 34.84], [6.75, 7.26, 34.28], [6.76, 5.77, 33.28], [5.28, 7.27, 32.71], [3.78, 5.77, 31.28], [5.23, 7.28, 30.64], [5.23, 5.77, 29.71], [6.58, 7.3, 29.12], [3.77, 8.76, 38.3], [5.26, 1.28, 37.91], [5.26, 8.76, 36.91], [6.75, 1.28, 36.31], [5.26, 8.76, 34.84], [6.75, 1.28, 34.28], [6.76, 8.76, 33.27], [5.28, 1.27, 32.71], [3.78, 8.75, 31.26], [5.28, 1.28, 30.59], [5.23, 8.77, 29.63], [6.79, 1.35, 29.14], [3.77, 2.77, 38.3], [5.26, 4.27, 37.91], [5.26, 2.78, 36.91], [6.75, 4.27, 36.31], [5.26, 2.77, 34.84], [6.75, 4.27, 34.28], [6.76, 2.77, 33.29], [5.28, 4.27, 32.74], [3.78, 2.77, 31.29], [5.26, 4.28, 30.71], [5.22, 2.8, 29.7], [6.69, 4.27, 29.24]], "largest_force_eV_per_A": 0.058}, "notes_on_the_results": {"warnings": ["Alone, the slab of Hg₃S₂Cl₂ has rearranged, moving an atom of Hg by 1.4 Å. Its bare levels are that slab's, and the work is measured against it."]}, "run_times": ["structure search with the learned potential PET-MAD and D3 (178 atoms): 448 s on 16 vCPUs (AMD EPYC).", "r²SCAN+rVV10 potentials and edges of a bulk crystal in our DFT code (14 atoms): 8 s on 16 vCPUs (AMD EPYC).", "HSE06 band edges of a bulk crystal in our DFT code (14 atoms): 32 s on 16 vCPUs (AMD EPYC).", "r²SCAN+rVV10 relaxation of a slab in our DFT code, 5 runs (70 to 178 atoms): 44 to 799 s each on 16 vCPUs (AMD EPYC, Intel Xeon).", "r²SCAN+rVV10 single point of a slab in our DFT code, 5 runs (70 to 178 atoms): 56 to 1,023 s each on 16 vCPUs (AMD EPYC, Intel Xeon)."]}